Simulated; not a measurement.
{"material": "amorphous Si₉₅Ta₅ oxide", "family": "silicate, aluminate and oxynitride glasses", "design": {"Al": 0, "Mg": 0, "Sr": 0, "La": 0, "Y": 0, "Sc": 0, "Ta": 5, "Ti": 0, "nitrogen": 0}, "nominal_atomic_percent": {"Si": 31.41, "Ta": 1.65, "O": 66.94}, "method": "One small cell of this glass, which a learned potential quenched from the melt. r²SCAN in the DFT code relaxed the atoms without spin, in a cell whose volume the potential had set, and HSE06 was run on the result. A gap lies between a cell's highest filled and lowest empty levels at Γ, so tail and defect states count. The formation energy is from the elements' crystals and O₂ and N₂ molecules, with no correction. The quench is many orders of magnitude faster than any real melt's, and the glass has no hydrogen or pores, so a deposited film may be denser or lighter. This composition may crystallise or unmix when it is really melted.", "check_against_measurements": "None of these values has been checked against measurements.", "atoms_in_the_cell": {"O": 55, "Si": 25, "Ta": 2}, "shows_crystalline_order": false, "formation_energy_ev_per_atom": -2.902, "r2scan_gap_ev": 4.973, "hse06_gap_ev": 6.216, "relaxation": {"converged": true, "steps": 8, "energy_change_ev": -0.13, "largest_force_left_ev_per_angstrom": 0.013}, "structure_from_the_learned_potential": {"cubic_cell_side_angstrom": 10.801, "positions_angstrom": {"O": [[9.196, 3.931, 6.598], [5.773, 3.451, 9.849], [2.138, 6.047, 0.778], [6.506, 6.908, 9.033], [7.512, 5.846, 6.867], [8.552, 3.408, 0.396], [9.002, 10.779, 2.33], [7.081, 1.29, 0.454], [0.496, 3.869, 5.054], [6.618, 9.61, 6.747], [3.817, 6.707, 9.688], [3.318, 9.999, 3.256], [4.942, 8.392, 1.988], [7.99, 10.468, 4.611], [6.32, 10.579, 2.651], [4.776, 5.044, 7.998], [1.934, 0.338, 8.219], [8.134, 1.13, 6.645], [0.511, 8.682, 7.614], [0.21, 5.93, 6.901], [3.665, 2.023, 3.706], [5.137, 2.672, 1.727], [10.546, 8.842, 1.434], [3.388, 4.529, 2.629], [9.03, 2.448, 8.828], [9.335, 4.212, 3.381], [4.12, 2.29, 8.086], [10.105, 0.161, 8.132], [4.33, 9.426, 5.515], [2.347, 4.48, 9.518], [0.92, 5.349, 2.974], [2.717, 2.34, 1.268], [0.869, 2.372, 10.355], [7.723, 2.049, 3.298], [7.733, 8.525, 1.826], [0.901, 0.413, 1.297], [0.785, 3.417, 7.669], [8.742, 9.993, 10.718], [9.279, 7.172, 8.451], [4.427, 10.424, 7.956], [7.19, 4.124, 4.868], [2.873, 7.193, 2.993], [4.717, 7.752, 7.449], [5.817, 0.872, 5.255], [3.085, 0.955, 6.048], [1.143, 6.799, 9.229], [10.499, 4.499, 9.732], [6.555, 3.355, 7.294], [8.079, 4.943, 9.218], [6.15, 9.738, 0.099], [0.781, 9.662, 9.978], [2.398, 8.975, 1.113], [0.464, 2.792, 2.398], [7.47, 0.343, 8.871], [6.988, 4.308, 2.203]], "Si": [[8.751, 1.033, 8.13], [0.997, 9.687, 0.758], [5.249, 3.496, 8.277], [2.36, 6.048, 9.993], [0.121, 4.019, 3.45], [0.662, 10.119, 8.447], [1.163, 1.992, 1.134], [7.745, 0.437, 3.214], [0.087, 7.141, 8.038], [7.605, 4.268, 6.418], [9.049, 9.442, 1.413], [7.886, 6.311, 8.394], [5.026, 9.258, 6.961], [9.055, 3.787, 9.731], [4.967, 6.582, 8.543], [6.25, 9.251, 1.66], [7.816, 3.686, 3.444], [3.366, 8.625, 2.371], [2.356, 5.779, 2.353], [7.123, 0.108, 5.897], [7.329, 10.743, 10.402], [3.703, 2.942, 2.374], [3.384, 0.851, 7.653], [0.995, 3.613, 9.291], [10.783, 4.319, 6.544]], "Ta": [[4.089, 0.358, 4.591], [6.64, 3.101, 0.695]]}}, "structure_relaxed_by_dft": {"cubic_cell_side_angstrom": 10.801, "positions_angstrom": {"O": [[9.204, 3.972, 6.556], [5.856, 3.4, 9.792], [2.193, 6.055, 0.777], [6.52, 6.907, 9.021], [7.494, 5.885, 6.822], [8.549, 3.493, 0.371], [8.941, 10.775, 2.337], [7.134, 1.27, 0.533], [0.528, 3.91, 5.035], [6.682, 9.577, 6.806], [3.828, 6.698, 9.647], [3.261, 9.981, 3.331], [4.882, 8.411, 1.993], [7.986, 10.441, 4.629], [6.251, 10.589, 2.714], [4.807, 5.012, 7.995], [1.962, 0.324, 8.196], [8.209, 1.076, 6.673], [0.53, 8.686, 7.622], [0.23, 5.927, 6.919], [3.829, 2.01, 3.663], [5.05, 2.793, 1.555], [10.501, 8.847, 1.461], [3.312, 4.516, 2.671], [9.066, 2.459, 8.834], [9.31, 4.212, 3.426], [4.167, 2.246, 8.054], [10.128, 0.152, 8.216], [4.475, 9.415, 5.456], [2.331, 4.482, 9.513], [0.861, 5.381, 2.926], [2.67, 2.304, 1.312], [0.85, 2.395, 10.353], [7.684, 2.043, 3.315], [7.669, 8.547, 1.859], [0.82, 0.432, 1.302], [0.79, 3.404, 7.656], [8.711, 9.954, 10.732], [9.284, 7.179, 8.436], [4.433, 10.37, 7.905], [7.153, 4.132, 4.857], [2.839, 7.19, 3.021], [4.738, 7.715, 7.409], [5.857, 0.864, 5.364], [3.114, 0.914, 6.01], [1.151, 6.818, 9.246], [10.503, 4.536, 9.691], [6.59, 3.344, 7.248], [8.072, 4.925, 9.106], [6.11, 9.781, 0.133], [0.81, 9.661, 10.0], [2.344, 8.994, 1.173], [0.414, 2.825, 2.383], [7.463, 0.379, 8.914], [6.978, 4.271, 2.196]], "Si": [[8.776, 1.024, 8.178], [0.947, 9.698, 0.791], [5.299, 3.466, 8.243], [2.374, 6.05, 9.983], [0.101, 4.046, 3.443], [0.686, 10.109, 8.466], [1.114, 2.009, 1.138], [7.705, 0.432, 3.253], [0.097, 7.142, 8.042], [7.61, 4.308, 6.388], [9.001, 9.431, 1.44], [7.893, 6.326, 8.344], [5.081, 9.217, 6.928], [9.058, 3.823, 9.707], [4.989, 6.559, 8.516], [6.192, 9.274, 1.69], [7.79, 3.685, 3.447], [3.316, 8.635, 2.425], [2.324, 5.787, 2.362], [7.169, 0.073, 5.947], [7.324, 10.735, 10.432], [3.687, 2.958, 2.366], [3.418, 0.81, 7.615], [0.98, 3.627, 9.277], [10.799, 4.327, 6.529]], "Ta": [[4.169, 0.345, 4.583], [6.666, 3.072, 0.672]]}}, "run_times": ["a learned potential's quench at 7 K/ps in LAMMPS, 4 melts to a run, 4 runs (399 to 400 atoms): 4,268 to 5,563 s each on 4 vCPUs (AMD EPYC).", "a learned potential's quench of 6 small cells in LAMMPS (82 atoms): 304 s on 4 vCPUs (AMD EPYC).", "r²SCAN relaxation, 6 runs (82 atoms): 24 to 51 s each on 16 vCPUs (AMD EPYC, Intel Xeon).", "r²SCAN single point, 6 runs (82 atoms): 5 to 14 s each on 16 vCPUs (AMD EPYC, Intel Xeon).", "HSE06 single point, 6 runs (82 atoms): 16 to 26 s each on 16 vCPUs (AMD EPYC)."]}